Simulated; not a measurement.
{"series": "Guests at the Σ9 (114)[1-10] symmetric tilt boundary of Rh (fcc)", "what_changes": "the guest", "about": "These values are gathered from the members' own records, and the series may have further members that aren't given here. A pair of members is compared in the methods that have both. The methods disagree on it if two put it in opposite orders, each by more than any stated margin, and it's otherwise too close to tell if one is within that margin. Signs are counted likewise. A percentage is null where the mean size is within the margin. Agreement between methods doesn't show that they're right.", "quantities": [{"quantity": "segregation energy, in eV: the guest's lowest form at the boundary less its lowest in the bulk, so negative where it's bound", "methods_and_checks": [{"for": ["H", "B", "C", "N", "O", "F", "Mg", "Al", "Si", "P", "S", "Cl", "Ti", "Ni", "Cu", "Zn", "Ge", "Mo", "Ru", "Ag", "Sn", "Ta", "W"], "about": "r²SCAN relaxations, from a learned potential's search, with the other methods as single points on those structures, scaled to their own lattices. They're at 0 K, with one guest in a small periodic cell. In our tests on 14 cases in metals, twice the area moved the lowest segregation energy by 0.04 eV on average (6% of the mean size, and at most 0.20 eV), and the change in the work of separation by 0.05 eV on average (5% of the mean size, and at most 0.39 eV). Harder searches on other potentials found a form over 0.05 eV lower, in the bulk or at the boundary, in none of 40 random cases, and on the faces in 1 of 40. This sort missed its lab check, of segregation energies in metals. Differences between guests' enthalpies in one metal were off by 0.43 eV, or 139% of their measured size. The median of three of our higher-energy boundaries stood for a polycrystal. Ours is the lowest site's energy at 0 K, while a measurement is made hot, and averages over many sites."}, {"for": ["Mn", "Co"], "about": "r²SCAN relaxations, from a learned potential's search, with the other methods as single points on those structures, scaled to their own lattices. They're at 0 K, with one guest in a small periodic cell. In our tests on 14 cases in metals, twice the area moved the lowest segregation energy by 0.04 eV on average (6% of the mean size, and at most 0.20 eV), and the change in the work of separation by 0.05 eV on average (5% of the mean size, and at most 0.39 eV). Harder searches on other potentials found a form over 0.05 eV lower, in the bulk or at the boundary, in none of 40 random cases, and on the faces in 1 of 40. This sort missed its lab check, of segregation energies in metals. Differences between guests' enthalpies in one metal were off by 0.43 eV, or 139% of their measured size. The median of three of our higher-energy boundaries stood for a polycrystal. Ours is the lowest site's energy at 0 K, while a measurement is made hot, and averages over many sites."}], "members": [{"member": "H", "r²SCAN": -0.21, "PBEsol": -0.2, "RPBE": -0.18}, {"member": "B", "r²SCAN": -0.62, "PBEsol": -0.65, "RPBE": -0.53}, {"member": "C", "r²SCAN": -0.56, "PBEsol": -0.55, "RPBE": -0.45}, {"member": "N", "r²SCAN": -1.25, "PBEsol": -1.08, "RPBE": -1.08}, {"member": "O", "r²SCAN": -1.24, "PBEsol": -1.3, "RPBE": -1.13}, {"member": "F", "r²SCAN": -0.87, "PBEsol": -0.88, "RPBE": -0.77}, {"member": "Mg", "r²SCAN": -0.66, "PBEsol": -0.7, "RPBE": -0.63}, {"member": "Al", "r²SCAN": -0.18, "PBEsol": -0.19, "RPBE": -0.16}, {"member": "Si", "r²SCAN": -0.41, "PBEsol": -0.42, "RPBE": -0.4}, {"member": "P", "r²SCAN": -0.96, "PBEsol": -0.8, "RPBE": -0.89}, {"member": "S", "r²SCAN": -1.01, "PBEsol": -0.95, "RPBE": -0.87}, {"member": "Cl", "r²SCAN": -0.97, "PBEsol": -0.83, "RPBE": -0.87}, {"member": "Ti", "r²SCAN": -0.3, "PBEsol": -0.33, "RPBE": -0.28}, {"member": "Mn", "r²SCAN": -0.34, "RPBE": -0.2}, {"member": "Co", "r²SCAN": -0.19, "PBEsol": -0.18, "RPBE": -0.15}, {"member": "Ni", "r²SCAN": -0.21, "PBEsol": -0.26, "RPBE": -0.21}, {"member": "Cu", "r²SCAN": -0.25, "PBEsol": -0.26, "RPBE": -0.22}, {"member": "Zn", "r²SCAN": -0.28, "PBEsol": -0.28, "RPBE": -0.29}, {"member": "Ge", "r²SCAN": -0.36, "PBEsol": -0.37, "RPBE": -0.33}, {"member": "Mo", "r²SCAN": -0.22, "PBEsol": -0.21, "RPBE": -0.17}, {"member": "Ru", "r²SCAN": -0.06, "PBEsol": -0.06, "RPBE": -0.04}, {"member": "Ag", "r²SCAN": -0.8, "PBEsol": -0.75, "RPBE": -0.74}, {"member": "Sn", "r²SCAN": -0.64, "PBEsol": -0.7, "RPBE": -0.6}, {"member": "Ta", "r²SCAN": -0.41, "PBEsol": -0.48, "RPBE": -0.36}, {"member": "W", "r²SCAN": -0.18, "PBEsol": -0.19, "RPBE": -0.14}], "agreement": {"margin": 0.05, "RPBE against r²SCAN": {"on_each_member's_sign": {"agree": 24, "disagree": 0, "too_close_to_tell": 1}, "on_each_pair's_order": {"agree": 256, "disagree": 1, "too_close_to_tell": 43}, "mean_difference": 0.0596, "mean_absolute_difference_as_percent_of_the_mean_size": 11.5, "mean_absolute_difference_in_changes_between_members_as_percent_of_their_mean_size": 13.4}, "PBEsol against r²SCAN": {"on_each_member's_sign": {"agree": 24, "disagree": 0}, "on_each_pair's_order": {"agree": 238, "disagree": 1, "too_close_to_tell": 37}, "mean_difference": 0.00917, "mean_absolute_difference_as_percent_of_the_mean_size": 7.9, "mean_absolute_difference_in_changes_between_members_as_percent_of_their_mean_size": 16.3}}}, {"quantity": "change in the ideal work of separation, in eV for each guest, when the boundary is parted into two free faces, with the guest in its lowest form on or just under either face", "methods_and_checks": [{"for": ["H", "B", "C", "N", "O", "F", "Mg", "Al", "Si", "P", "S", "Cl", "Ti", "Ni", "Cu", "Zn", "Ge", "Mo", "Ru", "Ag", "Sn", "Ta", "W"], "about": "r²SCAN relaxations, from a learned potential's search, with the other methods as single points on those structures, scaled to their own lattices. They're at 0 K, with one guest in a small periodic cell. In our tests on 14 cases in metals, twice the area moved the lowest segregation energy by 0.04 eV on average (6% of the mean size, and at most 0.20 eV), and the change in the work of separation by 0.05 eV on average (5% of the mean size, and at most 0.39 eV). Harder searches on other potentials found a form over 0.05 eV lower, in the bulk or at the boundary, in none of 40 random cases, and on the faces in 1 of 40. This sort passed its lab check, of the sign of a guest's effect on cohesion in metals. Most of those measurements are loose, and the size of the change is unchecked."}, {"for": ["Mn", "Co"], "about": "r²SCAN relaxations, from a learned potential's search, with the other methods as single points on those structures, scaled to their own lattices. They're at 0 K, with one guest in a small periodic cell. In our tests on 14 cases in metals, twice the area moved the lowest segregation energy by 0.04 eV on average (6% of the mean size, and at most 0.20 eV), and the change in the work of separation by 0.05 eV on average (5% of the mean size, and at most 0.39 eV). Harder searches on other potentials found a form over 0.05 eV lower, in the bulk or at the boundary, in none of 40 random cases, and on the faces in 1 of 40. This sort passed its lab check, of the sign of a guest's effect on cohesion in metals. Most of those measurements are loose, and the size of the change is unchecked."}], "members": [{"member": "H", "note": "In r²SCAN, on the faces, the cell without the guest is magnetic, which may be an artefact. So its faces are metastable, and the value of a guest that disturbs them is unsure by up to about 0.5 eV.", "r²SCAN": -0.73, "PBEsol": -0.65, "RPBE": -0.65}, {"member": "B", "note": "Relaxed again without the guest, the host of the lowest form on the faces ends in another form, 0.54 eV below the clean parted cell in r²SCAN. The guest's energies there count from that host. If it takes that form only once the guest has gone, they're too high by as much. In r²SCAN, on the faces, the cell without the guest is magnetic, which may be an artefact. So its faces are metastable, and the value of a guest that disturbs them is unsure by up to about 0.5 eV.", "r²SCAN": -0.63, "PBEsol": -0.62, "RPBE": -0.48}, {"member": "C", "note": "In r²SCAN, on the faces, the cell without the guest is magnetic, which may be an artefact. So its faces are metastable, and the value of a guest that disturbs them is unsure by up to about 0.5 eV.", "r²SCAN": -0.83, "PBEsol": -0.84, "RPBE": -0.75}, {"member": "N", "note": "In r²SCAN, on the faces, the cell without the guest is magnetic, which may be an artefact. So its faces are metastable, and the value of a guest that disturbs them is unsure by up to about 0.5 eV.", "r²SCAN": -1.25, "PBEsol": -1.42, "RPBE": -1.32}, {"member": "O", "note": "In r²SCAN, on the faces, the cell without the guest is magnetic, which may be an artefact. So its faces are metastable, and the value of a guest that disturbs them is unsure by up to about 0.5 eV.", "r²SCAN": -2.11, "PBEsol": -2.34, "RPBE": -2.18}, {"member": "F", "note": "In r²SCAN, on the faces, the cell without the guest is magnetic, which may be an artefact. So its faces are metastable, and the value of a guest that disturbs them is unsure by up to about 0.5 eV.", "r²SCAN": -3.43, "PBEsol": -3.7, "RPBE": -3.45}, {"member": "Mg", "note": "In r²SCAN, on the faces, the cell without the guest is magnetic, which may be an artefact. So its faces are metastable, and the value of a guest that disturbs them is unsure by up to about 0.5 eV.", "r²SCAN": -0.35, "PBEsol": -0.54, "RPBE": -0.2}, {"member": "Al", "note": "In r²SCAN, on the faces, the cell without the guest is magnetic, which may be an artefact. So its faces are metastable, and the value of a guest that disturbs them is unsure by up to about 0.5 eV.", "r²SCAN": -0.27, "PBEsol": -0.24, "RPBE": -0.25}, {"member": "Si", "note": "In r²SCAN, on the faces, the cell without the guest is magnetic, which may be an artefact. So its faces are metastable, and the value of a guest that disturbs them is unsure by up to about 0.5 eV.", "r²SCAN": -0.54, "PBEsol": -0.51, "RPBE": -0.41}, {"member": "P", "note": "In r²SCAN, on the faces, the cell without the guest is magnetic, which may be an artefact. So its faces are metastable, and the value of a guest that disturbs them is unsure by up to about 0.5 eV.", "r²SCAN": -1.65, "PBEsol": -1.71, "RPBE": -1.51}, {"member": "S", "note": "In r²SCAN, on the faces, the cell without the guest is magnetic, which may be an artefact. So its faces are metastable, and the value of a guest that disturbs them is unsure by up to about 0.5 eV.", "r²SCAN": -3.06, "PBEsol": -3.1, "RPBE": -2.9}, {"member": "Cl", "note": "In r²SCAN, on the faces, the cell without the guest is magnetic, which may be an artefact. So its faces are metastable, and the value of a guest that disturbs them is unsure by up to about 0.5 eV.", "r²SCAN": -4.38, "PBEsol": -4.41, "RPBE": -4.3}, {"member": "Ti", "note": "In r²SCAN, on the faces, the cell without the guest is magnetic, which may be an artefact. So its faces are metastable, and the value of a guest that disturbs them is unsure by up to about 0.5 eV.", "r²SCAN": -0.27, "PBEsol": -0.23, "RPBE": -0.25}, {"member": "Mn", "r²SCAN": -0.12, "RPBE": 0.01}, {"member": "Co", "note": "In r²SCAN, on the faces, the cell without the guest is magnetic, which may be an artefact. So its faces are metastable, and the value of a guest that disturbs them is unsure by up to about 0.5 eV.", "r²SCAN": -0.2, "PBEsol": -0.05, "RPBE": -0.1}, {"member": "Ni", "note": "In r²SCAN, on the faces, the cell without the guest is magnetic, which may be an artefact. So its faces are metastable, and the value of a guest that disturbs them is unsure by up to about 0.5 eV.", "r²SCAN": -0.13, "PBEsol": -0.05, "RPBE": -0.05}, {"member": "Cu", "note": "In r²SCAN, on the faces, the cell without the guest is magnetic, which may be an artefact. So its faces are metastable, and the value of a guest that disturbs them is unsure by up to about 0.5 eV.", "r²SCAN": -0.39, "PBEsol": -0.46, "RPBE": -0.41}, {"member": "Zn", "note": "In r²SCAN, on the faces, the cell without the guest is magnetic, which may be an artefact. So its faces are metastable, and the value of a guest that disturbs them is unsure by up to about 0.5 eV.", "r²SCAN": -0.54, "PBEsol": -0.68, "RPBE": -0.51}, {"member": "Ge", "note": "In r²SCAN, on the faces, the cell without the guest is magnetic, which may be an artefact. So its faces are metastable, and the value of a guest that disturbs them is unsure by up to about 0.5 eV.", "r²SCAN": -1.09, "PBEsol": -1.1, "RPBE": -0.96}, {"member": "Mo", "note": "In r²SCAN, on the faces, the cell without the guest is magnetic, which may be an artefact. So its faces are metastable, and the value of a guest that disturbs them is unsure by up to about 0.5 eV.", "r²SCAN": -0.25, "PBEsol": -0.26, "RPBE": -0.27}, {"member": "Ru", "note": "In r²SCAN, on the faces, the cell without the guest is magnetic, which may be an artefact. So its faces are metastable, and the value of a guest that disturbs them is unsure by up to about 0.5 eV.", "r²SCAN": -0.05, "PBEsol": -0.05, "RPBE": -0.06}, {"member": "Ag", "note": "In r²SCAN, on the faces, the cell without the guest is magnetic, which may be an artefact. So its faces are metastable, and the value of a guest that disturbs them is unsure by up to about 0.5 eV.", "r²SCAN": -0.75, "PBEsol": -0.82, "RPBE": -0.79}, {"member": "Sn", "note": "In r²SCAN, on the faces, the cell without the guest is magnetic, which may be an artefact. So its faces are metastable, and the value of a guest that disturbs them is unsure by up to about 0.5 eV.", "r²SCAN": -1.19, "PBEsol": -1.28, "RPBE": -1.05}, {"member": "Ta", "note": "In r²SCAN, on the faces, the cell without the guest is magnetic, which may be an artefact. So its faces are metastable, and the value of a guest that disturbs them is unsure by up to about 0.5 eV.", "r²SCAN": -0.19, "PBEsol": -0.12, "RPBE": -0.2}, {"member": "W", "note": "In r²SCAN, on the faces, the cell without the guest is magnetic, which may be an artefact. So its faces are metastable, and the value of a guest that disturbs them is unsure by up to about 0.5 eV.", "r²SCAN": -0.33, "PBEsol": -0.33, "RPBE": -0.34}], "agreement": {"margin": 0.05, "RPBE against r²SCAN": {"on_each_member's_sign": {"agree": 22, "disagree": 0, "too_close_to_tell": 3}, "on_each_pair's_order": {"agree": 277, "disagree": 2, "too_close_to_tell": 21}, "mean_difference": 0.054, "mean_absolute_difference_as_percent_of_the_mean_size": 7.6, "mean_absolute_difference_in_changes_between_members_as_percent_of_their_mean_size": 7.9}, "PBEsol against r²SCAN": {"on_each_member's_sign": {"agree": 21, "disagree": 0, "too_close_to_tell": 3}, "on_each_pair's_order": {"agree": 258, "disagree": 1, "too_close_to_tell": 17}, "mean_difference": -0.0375, "mean_absolute_difference_as_percent_of_the_mean_size": 7.6, "mean_absolute_difference_in_changes_between_members_as_percent_of_their_mean_size": 10.3}}}]}